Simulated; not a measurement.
{"property": "local vibrational modes of a defect", "host": "bixbyite Y₂O₃", "formula": "Y2O3", "defect": "N on a site of O paired with Si on a site of Y", "symbol": "N_O–Si_Y", "charge": "+4", "space_group_of_the_host": "Ia-3", "series": ["Local modes of N on a site of O paired with another defect, in bixbyite Y₂O₃", "Local modes of N_O–Si_Y in bixbyite Y₂O₃, by charge", "Local modes of N_O–Si_Y(+4) across hosts"], "method": "Every value is calculated by DFT, and not measured, in the plane-wave PAW program VASP 6.6.1, and is in the meta-GGA r²SCAN unless it's under another method's name. The cell has 80 sites, on the lattice of r²SCAN in our DFT code, with one mean-value k-point, a cutoff of 500 eV and the PAW files N_GW_new, O_GW_new, Si and Y_sv. Its charge has a uniform background, and its forces no correction for that. Each run began with a rough one in PBEsol, from neutral atoms, whose mismatch in charge can set off a BRMIX warning there. The form and spin that it starts from were the lowest at this charge in HSE06, in a search of many sites, shapes and spins in our DFT code, on an earlier build, in which this charge is stable for some Fermi levels. That leaves out states whose carrier spreads into the host's bands. Such a search misses a lower form in about 4% of cases. r²SCAN relaxed that start, and moved each light atom (Si#2 and N#1) by ±0.02 Å along three axes. The other force constants began as the perfect supercell's in r²SCAN, with guessed springs for new bonds. Those that a local mode needs were then calculated, by further moves along it, until at least 95% of it lay along calculated moves. That analysis is by our own code. To compare methods, the screened hybrid HSE06 and the GGAs PBEsol and RPBE were each set to relax the defect in that cell, and to move it there along the highest of those modes, up to three (only the highest of a degenerate set), allowing for a small change in their shape. All keep that one lattice. Each method's own would change its values. There is no dispersion term, spin–orbit coupling, temperature or zero-point expansion of the lattice.", "lab_check": "For modes of heavier atoms, r²SCAN passed a check against 45 measured lines in semiconductors, with none in an oxide. It found no mode for one. Its harmonic values of the rest were 2.0% off on average and 9% at worst, and its changes between defects in one host were 8% off, with the right sign in 269 of the 270 that were over 3%. HSE06 was about 2% off, and PBEsol and RPBE 3 to 4% too low. Over both H and heavier atoms, 45 isotope shifts were 4.6% off. Most of the measured lines were read in abstracts, reviews and tables, and no mode in a gap of the host's bands was among them.", "known_error": "In 95 defects in oxides, nitrides and other crystals with wide gaps, a cell of about twice this size changed local modes by 0.5% on average and 2.6% at most, but for one that relaxed otherwise. A 2×2×2 k-mesh changed those of about 120 defects by 0.2% on average and 3% at most. Harder PAW files at 950 eV changed 115 defects' modes by 0.5% on average and 7% at most. Moving every atom changed three defects' by at most 0.2%. A mode near a band's edge can count as local in one cell and not in another, and one can be missed if it's weakly localised, above all in a gap, or if it lies mostly on a displaced neighbour. Under 1,000 cm⁻¹ HSE06's values, which come from its forces, are now and then rough. ", "definitions": "A local mode here lies outside the perfect crystal's phonon bands (over 1% above their top, or in a gap and 2.5% clear of them), and has at least 30% of its kinetic energy on the light atoms and their neighbours. The defect's other atoms may have modes of their own, which are given apart, and only where they were calculated and lie over 2% above the bands. The point group is that of the atoms within about 3 Å of the defect, to 0.05 Å. Modes that it makes degenerate are given as one, at their mean, since the cell's shape and its k-points can split them, and can lower the point group too. Wavenumbers are harmonic unless they're called anharmonic, and are for each element's commonest isotope. Whether a mode shows in infrared absorption or Raman scattering isn't calculated. A light atom's force constants and own wavenumbers are with every other atom held, along its three principal axes, and aren't lines of a spectrum. Its quartiles are those of the wavenumbers among which its kinetic energy along that axis is shared once all atoms move. Inside the host's bands these are rough, since they rest mostly on the perfect crystal's force constants, and are no sharp lines. A small v is a vacancy.", "structure_in_r²SCAN": {"shape": "One N lies between the sites, with 2 O at 1.46 to 1.48 Å, 1 Si at 1.81 Å and 2 Y at 2.77 to 2.90 Å. One Si lies 0.74 Å from a 6-fold site of Y, with 3 O at 1.62 to 1.65 Å and 1 N at 1.81 Å. A 4-fold site of O is empty, 1.96 Å from the N and 2.78 Å from the Si. Those two atoms are 1.81 Å apart.", "point_group": "C1", "atoms_Å": {"N#1": "0.000 0.000 0.000", "Si#2": "-0.306 -1.782 0.074", "O#3": "-1.235 0.554 -0.541", "O#4": "1.075 0.195 -1.003", "O#5": "-0.887 -2.146 1.546", "O#6": "1.039 -2.540 -0.454", "O#7": "-1.492 -2.231 -0.981", "Y#8": "2.163 1.687 0.418", "Y#9": "-0.185 1.719 -2.329"}, "largest_force_left_eV/Å": 0.003}, "electrons_in_r²SCAN": {"net_spin_μB": 0, "least_gap_within_one_spin_at_the_k_point_eV": 3.78, "energies_of_other_net_spins_above_it_unrelaxed_eV": {"2 μB": 3.68}}, "top_of_the_host's_phonon_bands_in_r²SCAN": "619 cm⁻¹, from the force constants of a perfect cell of 160 sites. Those lack the long-range field of the longest longitudinal optical waves, which may lie higher, or in a gap. Without that field a gap among the optical bands can also close, and a mode in it then isn't listed.", "local_modes": [{"r²SCAN_wavenumber_cm⁻¹": 966, "degeneracy": 1, "lies": "56% above the host's phonon bands", "shares_of_its_kinetic_energy": {"N#1": 0.62, "O#3": 0.14, "O#4": 0.1, "Si#2": 0.1}, "moves_for_a_longest_of_1": {"N#1": "-0.05 0.78 -0.63", "Si#2": "-0.04 -0.27 -0.09", "O#3": "0.27 -0.23 0.26", "O#4": "-0.16 -0.14 0.31", "O#6": "-0.12 0.09 0.05", "O#7": "0.11 0.04 0.10"}, "changes_of_bonds_with_those_moves": {"Si#2–O#6": -0.28, "Si#2–O#7": -0.32, "N#1–Si#2": 1.04, "N#1–O#3": -0.99, "N#1–O#4": -0.83, "N#1–Y#8": -0.33, "N#1–Y#9": -0.97}, "direction_of_N#1's_move": "7° from a ⟨110⟩ direction", "isotopes_in_r²SCAN": [{"change": "³⁰Si in place of ²⁸Si at Si#2", "wavenumber_cm⁻¹": 963, "shift_cm⁻¹": -3.0}, {"change": "¹⁵N in place of ¹⁴N at N#1", "wavenumber_cm⁻¹": 946, "shift_cm⁻¹": -20.6}], "by_method_cm⁻¹": {"r²SCAN": 966, "HSE06": 1021, "PBEsol": 954, "RPBE": 932}, "methods'_range_as_%_of_their_mean": 9.1}, {"r²SCAN_wavenumber_cm⁻¹": 952, "degeneracy": 1, "lies": "54% above the host's phonon bands", "shares_of_its_kinetic_energy": {"Si#2": 0.45, "O#5": 0.35, "O#6": 0.17}, "moves_for_a_longest_of_1": {"N#1": "0.07 -0.12 0.08", "Si#2": "0.56 -0.02 -0.66", "O#3": "-0.07 0.04 -0.04", "O#5": "-0.33 -0.23 0.92", "O#6": "-0.60 0.31 0.22"}, "changes_of_bonds_with_those_moves": {"Si#2–O#5": 1.79, "Si#2–O#6": -1.39, "N#1–Si#2": -0.22, "N#1–O#3": 0.23, "N#1–Y#9": 0.14}, "direction_of_Si#2's_move": "5° from a ⟨110⟩ direction", "isotopes_in_r²SCAN": [{"change": "³⁰Si in place of ²⁸Si at Si#2", "wavenumber_cm⁻¹": 937, "shift_cm⁻¹": -14.3}], "by_method_cm⁻¹": {"r²SCAN": 952, "HSE06": 957, "PBEsol": 920, "RPBE": 928}, "methods'_range_as_%_of_their_mean": 4.0}, {"r²SCAN_wavenumber_cm⁻¹": 874, "degeneracy": 1, "lies": "41% above the host's phonon bands", "shares_of_its_kinetic_energy": {"Si#2": 0.39, "O#6": 0.26, "O#7": 0.18, "O#5": 0.15}, "moves_for_a_longest_of_1": {"N#1": "0.07 0.02 -0.01", "Si#2": "0.69 -0.25 0.57", "O#3": "-0.08 0.02 -0.03", "O#5": "0.18 0.21 -0.72", "O#6": "-0.86 0.46 0.22", "O#7": "-0.60 -0.15 -0.56"}, "changes_of_bonds_with_those_moves": {"Si#2–O#5": -1.09, "Si#2–O#6": -1.5, "Si#2–O#7": 1.63, "N#1–Si#2": 0.18, "N#1–O#3": 0.14, "N#1–O#4": -0.1}, "direction_of_Si#2's_move": "16° from a ⟨110⟩ direction", "isotopes_in_r²SCAN": [{"change": "³⁰Si in place of ²⁸Si at Si#2", "wavenumber_cm⁻¹": 863, "shift_cm⁻¹": -11.0}], "by_method_cm⁻¹": {"r²SCAN": 874, "HSE06": 878, "PBEsol": 844, "RPBE": 849}, "methods'_range_as_%_of_their_mean": 3.9}, {"r²SCAN_wavenumber_cm⁻¹": 839, "degeneracy": 1, "lies": "35% above the host's phonon bands", "shares_of_its_kinetic_energy": {"O#7": 0.43, "O#6": 0.19, "Si#2": 0.14, "O#5": 0.14, "N#1": 0.06}, "moves_for_a_longest_of_1": {"N#1": "-0.08 0.22 -0.31", "Si#2": "0.19 0.34 0.18", "O#3": "0.13 -0.10 0.11", "O#4": "-0.06 -0.05 0.13", "O#5": "-0.16 -0.16 0.51", "O#6": "0.56 -0.31 -0.17", "O#7": "-0.72 -0.21 -0.66"}, "changes_of_bonds_with_those_moves": {"Si#2–O#5": 0.54, "Si#2–O#6": 0.72, "Si#2–O#7": 1.34, "N#1–Si#2": -0.14, "N#1–O#3": -0.46, "N#1–O#4": -0.33, "N#1–Y#9": -0.4}, "isotopes_in_r²SCAN": [{"change": "³⁰Si in place of ²⁸Si at Si#2", "wavenumber_cm⁻¹": 835, "shift_cm⁻¹": -4.1}, {"change": "¹⁵N in place of ¹⁴N at N#1", "wavenumber_cm⁻¹": 837, "shift_cm⁻¹": -1.9}, {"change": "¹⁸O in place of ¹⁶O at O#7", "wavenumber_cm⁻¹": 815, "shift_cm⁻¹": -23.9}]}, {"r²SCAN_wavenumber_cm⁻¹": 706, "degeneracy": 1, "lies": "14% above the host's phonon bands", "shares_of_its_kinetic_energy": {"N#1": 0.47, "O#3": 0.3, "Si#2": 0.09, "O#4": 0.03, "O#6": 0.03}, "moves_for_a_longest_of_1": {"N#1": "0.94 0.32 0.09", "Si#2": "-0.08 -0.29 -0.01", "O#3": "-0.67 0.26 -0.20", "O#4": "-0.15 -0.05 0.17", "O#5": "-0.02 0.02 0.11", "O#6": "0.23 -0.05 -0.01", "O#7": "-0.15 0.08 -0.08"}, "changes_of_bonds_with_those_moves": {"Si#2–O#6": 0.14, "N#1–Si#2": 0.77, "N#1–O#3": 1.45, "N#1–O#4": -0.9, "N#1–Y#8": -0.95}, "direction_of_N#1's_move": "19° from a ⟨100⟩ direction", "isotopes_in_r²SCAN": [{"change": "³⁰Si in place of ²⁸Si at Si#2", "wavenumber_cm⁻¹": 704, "shift_cm⁻¹": -1.9}, {"change": "¹⁵N in place of ¹⁴N at N#1", "wavenumber_cm⁻¹": 695, "shift_cm⁻¹": -11.0}, {"change": "¹⁸O in place of ¹⁶O at O#3", "wavenumber_cm⁻¹": 694, "shift_cm⁻¹": -11.8}]}, {"r²SCAN_wavenumber_cm⁻¹": 667, "degeneracy": 1, "lies": "8% above the host's phonon bands", "motion": "It's shared by N#1 and Si#2.", "shares_of_its_kinetic_energy": {"N#1": 0.42, "O#4": 0.2, "Si#2": 0.16, "O#7": 0.05, "O#5": 0.03, "O#3": 0.02}, "moves_for_a_longest_of_1": {"N#1": "-0.38 0.60 0.70", "Si#2": "-0.06 -0.44 -0.04", "O#3": "0.16 -0.07 -0.13", "O#4": "0.34 0.09 -0.53", "O#5": "0.00 0.10 0.21", "O#6": "0.17 0.07 -0.02", "O#7": "-0.22 0.06 -0.22"}, "changes_of_bonds_with_those_moves": {"N#1–Si#2": 0.94, "N#1–O#3": -0.41, "N#1–O#4": 1.29, "N#1–Y#8": -0.16, "N#1–Y#9": 0.19}, "direction_of_N#1's_move": "14° from a ⟨111⟩ direction", "isotopes_in_r²SCAN": [{"change": "³⁰Si in place of ²⁸Si at Si#2", "wavenumber_cm⁻¹": 663, "shift_cm⁻¹": -3.9}, {"change": "¹⁵N in place of ¹⁴N at N#1", "wavenumber_cm⁻¹": 658, "shift_cm⁻¹": -8.9}, {"change": "¹⁸O in place of ¹⁶O at O#4", "wavenumber_cm⁻¹": 660, "shift_cm⁻¹": -7.1}]}], "light_atoms_in_r²SCAN": [{"atom": "Si#2", "neighbours_Å": {"O#5": 1.624, "O#6": 1.632, "O#7": 1.649, "N#1": 1.809}, "principal_axes": [{"axis": "-0.66 0.07 0.75", "force_constant_eV/Å²": 50.2, "own_wavenumber_cm⁻¹": 699, "quartiles_cm⁻¹": [290, 560, 950]}, {"axis": "-0.73 -0.29 -0.61", "force_constant_eV/Å²": 40.8, "own_wavenumber_cm⁻¹": 630, "quartiles_cm⁻¹": [280, 500, 870]}, {"axis": "-0.18 0.95 -0.24", "force_constant_eV/Å²": 35.4, "own_wavenumber_cm⁻¹": 586, "quartiles_cm⁻¹": [300, 500, 710]}]}, {"atom": "N#1", "neighbours_Å": {"O#3": 1.458, "O#4": 1.483, "Si#2": 1.809, "Y#8": 2.775, "Y#9": 2.901}, "principal_axes": [{"axis": "0.02 -0.80 0.60", "force_constant_eV/Å²": 34.5, "own_wavenumber_cm⁻¹": 818, "quartiles_cm⁻¹": [500, 970, 970]}, {"axis": "0.82 0.35 0.45", "force_constant_eV/Å²": 16.1, "own_wavenumber_cm⁻¹": 559, "quartiles_cm⁻¹": [310, 580, 710]}, {"axis": "-0.57 0.49 0.66", "force_constant_eV/Å²": 14.5, "own_wavenumber_cm⁻¹": 531, "quartiles_cm⁻¹": [270, 590, 670]}]}], "bonds_by_method_Å": {"mean from Si#2 to O#5, O#6 and O#7": {"r²SCAN": 1.635, "HSE06": 1.634, "PBEsol": 1.648, "RPBE": 1.649}, "mean from N#1 to O#3 and O#4": {"r²SCAN": 1.47, "HSE06": 1.446, "PBEsol": 1.461, "RPBE": 1.482}}, "host_crystal": {"primitive_cell_Å": ["5.3045 5.3045 5.3045", "5.3045 -5.3045 -5.3045", "-5.3045 5.3045 -5.3045"], "supercell_matrices": {"80 sites": [[1, 0, 1], [0, 1, 1], [-1, -1, 0]]}}, "run_times": ["r²SCAN relaxation, force constants and local modes, in VASP, in the small cell (80 atoms): 4,915 s on 16 vCPUs (Intel Xeon).", "HSE06 relaxation and displacements, in VASP, in the small cell (80 atoms): 3,592 s on 32 vCPUs (AMD EPYC).", "PBEsol relaxation and displacements, in VASP, in the small cell (80 atoms): 782 s on 16 vCPUs (AMD EPYC).", "RPBE relaxation and displacements, in VASP, in the small cell (80 atoms): 921 s on 16 vCPUs (AMD EPYC).", "r²SCAN single point at another spin, in VASP, in the small cell (80 atoms): 363 s on 16 vCPUs (AMD EPYC)."]}